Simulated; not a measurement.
{"material": "amorphous Ge₁₈Si₁₀Se₅₁.₁S₂₀.₉", "family": "chalcogenide glasses", "design": {"Ge": 18, "As": 0, "Sb": 0, "Si": 10, "Ga": 0, "chalcogens": {"Se": 71, "S": 29}}, "nominal_atomic_percent": {"Ge": 18, "Si": 10, "Se": 51.12, "S": 20.88}, "method": "One small cell of this glass, which a learned potential quenched from the melt. r²SCAN-D3 in the DFT code relaxed the atoms without spin, in a cell whose volume the potential had set, and HSE06 was run on the result. A gap lies between a cell's highest filled and lowest empty levels at Γ. The gap without tail states leaves about four orbitals per hundred atoms out of each band. The formation energy is from the elements' crystals, with no correction. The quench is many orders of magnitude faster than any real melt's, and the glass has no hydrogen or pores, so a deposited film may be denser or lighter. This composition may crystallise or unmix when it is really melted. In tests r²SCAN-D3 lowered the potential's resting cells by 20 to 75 meV/atom, so the potential's structures are approximate.", "check_against_measurements": "None of these values has been checked against measurements.", "atoms_in_the_cell": {"Ge": 15, "S": 17, "Se": 41, "Si": 8}, "shows_crystalline_order": false, "formation_energy_ev_per_atom": -0.28, "r2scan_gap_ev": 0.9, "r2scan_gap_without_tail_states_ev": 1.965, "hse06_gap_ev": 1.445, "hse06_gap_without_tail_states_ev": 2.598, "relaxation": {"converged": true, "steps": 13, "energy_change_ev": -1.844, "largest_force_left_ev_per_angstrom": 0.042}, "structure_from_the_learned_potential": {"cubic_cell_side_angstrom": 13.809, "positions_angstrom": {"Ge": [[0.401, 3.076, 11.515], [9.071, 1.614, 10.68], [12.215, 7.016, 6.574], [6.534, 13.47, 12.509], [2.491, 3.71, 6.141], [2.321, 11.096, 4.289], [9.702, 13.503, 13.564], [9.637, 8.663, 8.114], [12.498, 0.109, 11.538], [2.193, 0.824, 4.258], [8.426, 1.035, 5.317], [7.554, 3.453, 7.877], [8.366, 6.068, 2.316], [9.899, 4.253, 4.962], [1.385, 0.425, 9.28]], "S": [[11.754, 7.308, 12.32], [1.502, 9.051, 4.683], [2.673, 10.161, 10.809], [11.989, 8.943, 5.484], [2.975, 11.067, 2.149], [9.337, 4.123, 2.771], [0.326, 12.758, 10.564], [5.944, 10.997, 9.44], [3.693, 0.573, 2.567], [11.539, 4.632, 0.331], [6.375, 12.031, 2.213], [8.211, 12.05, 12.767], [7.771, 8.578, 6.91], [8.607, 6.494, 0.115], [13.388, 1.591, 12.953], [3.461, 9.339, 7.541], [10.777, 6.742, 8.265]], "Se": [[10.961, 10.32, 7.03], [5.846, 8.813, 12.011], [0.554, 3.609, 7.561], [9.465, 13.609, 2.117], [13.806, 1.3, 7.525], [12.066, 5.246, 4.996], [10.896, 0.385, 9.769], [4.397, 11.813, 5.157], [9.024, 3.801, 9.683], [1.015, 5.049, 12.713], [5.123, 3.945, 8.518], [5.462, 3.805, 12.094], [8.878, 12.522, 5.108], [6.879, 0.689, 10.407], [1.852, 4.375, 3.953], [4.331, 4.967, 13.803], [0.683, 6.891, 7.388], [3.522, 1.6, 6.076], [6.312, 1.325, 0.376], [6.088, 6.164, 2.941], [8.025, 5.063, 6.169], [2.361, 2.223, 10.496], [0.37, 10.609, 7.963], [4.437, 12.378, 12.575], [9.615, 1.982, 12.938], [0.592, 2.437, 3.548], [6.621, 7.489, 8.502], [11.309, 7.943, 2.036], [4.087, 5.325, 6.83], [9.174, 9.399, 10.319], [10.542, 2.038, 5.556], [6.775, 1.687, 3.759], [9.109, 12.148, 7.39], [12.322, 4.12, 10.503], [11.691, 12.337, 13.109], [3.249, 12.944, 8.464], [5.48, 4.158, 1.872], [5.315, 5.435, 10.398], [9.364, 7.902, 3.393], [7.263, 1.178, 7.356], [0.751, 12.786, 4.712]], "Si": [[4.739, 10.62, 11.168], [1.479, 8.964, 6.823], [7.225, 0.189, 2.123], [4.429, 12.417, 2.95], [10.726, 6.601, 0.254], [6.928, 9.178, 10.046], [12.577, 5.351, 12.428], [2.49, 10.803, 8.766]]}}, "structure_relaxed_by_dft": {"cubic_cell_side_angstrom": 13.809, "positions_angstrom": {"Ge": [[0.548, 2.994, 11.521], [9.073, 1.604, 10.686], [12.198, 7.178, 6.451], [6.526, 13.46, 12.457], [2.444, 3.39, 6.113], [2.32, 10.88, 4.141], [9.693, 13.54, 13.667], [9.828, 9.12, 8.023], [12.462, 0.036, 11.657], [2.051, 0.572, 4.046], [7.987, 1.046, 5.397], [7.53, 3.746, 7.914], [8.437, 6.304, 2.271], [9.743, 4.307, 4.945], [1.396, 0.175, 9.366]], "S": [[12.045, 7.249, 12.454], [1.62, 8.848, 4.623], [2.749, 9.845, 10.843], [12.072, 9.034, 5.421], [3.093, 10.738, 2.033], [9.1, 4.222, 2.787], [0.218, 12.594, 10.657], [5.936, 10.956, 9.379], [3.464, 0.363, 2.305], [11.759, 4.54, 0.406], [6.361, 12.047, 2.115], [8.228, 12.094, 12.83], [7.865, 8.879, 6.966], [8.871, 6.56, 0.088], [13.46, 1.548, 12.955], [3.446, 9.162, 7.518], [10.965, 7.224, 8.32]], "Se": [[10.769, 10.975, 6.903], [6.043, 8.851, 12.016], [0.542, 3.311, 7.572], [9.381, 0.01, 2.175], [0.036, 1.052, 7.583], [11.944, 5.099, 5.226], [10.928, 0.361, 9.834], [4.324, 11.778, 5.039], [9.051, 3.834, 9.714], [1.225, 4.891, 12.762], [5.118, 4.172, 8.73], [6.139, 4.637, 12.087], [7.878, 12.533, 5.701], [6.903, 0.648, 10.354], [1.934, 4.13, 3.893], [4.351, 4.685, 13.728], [0.673, 6.687, 7.164], [3.385, 1.245, 5.908], [6.229, 1.355, 0.268], [6.126, 6.644, 2.624], [8.001, 5.32, 6.231], [2.435, 2.01, 10.488], [0.33, 10.328, 8.01], [4.432, 12.369, 12.434], [9.626, 1.994, 12.931], [0.504, 2.316, 3.549], [6.891, 7.556, 8.491], [11.589, 7.786, 2.19], [4.111, 5.048, 6.792], [9.301, 9.663, 10.294], [10.143, 2.029, 5.525], [6.408, 1.586, 3.736], [9.081, 12.514, 7.73], [12.494, 4.107, 10.502], [11.722, 12.391, 13.368], [3.226, 12.685, 8.554], [5.475, 4.486, 1.911], [5.244, 5.986, 10.468], [9.615, 7.914, 3.509], [6.697, 1.67, 7.299], [0.62, 12.52, 4.419]], "Si": [[4.76, 10.549, 11.11], [1.471, 8.787, 6.758], [7.109, 0.245, 2.052], [4.357, 12.283, 2.798], [10.976, 6.535, 0.372], [7.096, 9.262, 10.02], [12.779, 5.248, 12.481], [2.449, 10.534, 8.827]]}}, "run_times": ["a learned potential's quench at 0.5 K/ps in LAMMPS, 4 melts to a run, 4 runs (399 to 401 atoms): 5,712 to 5,968 s each on 4 vCPUs (AMD EPYC).", "a learned potential's quench of 6 small cells in LAMMPS (80 atoms): 242 s on 4 vCPUs (AMD EPYC).", "r²SCAN-D3 relaxation, 6 runs (78 to 82 atoms): 94 to 304 s each on 16 vCPUs (AMD EPYC, Intel Xeon).", "r²SCAN-D3 single point, 6 runs (78 to 82 atoms): 9 to 32 s each on 16 vCPUs (AMD EPYC, Intel Xeon).", "HSE06 single point, 6 runs (78 to 82 atoms): 24 to 45 s each on 16 vCPUs (AMD EPYC)."]}